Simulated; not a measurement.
{"material": "Immm Ti₃B₄(001) on Fm-3m HfO₂(111)", "family": "metals on semiconductors and insulators", "design": {"substrate": "HfO2 Fm-3m", "film": "Ti3B4", "fit": 1}, "method": "One abrupt interface between two stoichiometric slabs in vacuum, at 0 K, with the film strained to the substrate. The bulk runs that line the slabs up are on that build too, but HSE06's edges are from an earlier one, and keep the places that they have there against the middle of r²SCAN+rVV10's gap. Indices are on the axes of each space group's standard setting. Each crystal was relaxed beforehand in r²SCAN+rVV10 in VASP. The learned potential PET-MAD ranked its faces and endings, and with D3 chose the arrangement, and but for magnetic metals and some other magnets set the film's thinning and inner displacements and each slab's far face, which DFT holds as they are. On earlier builds of our DFT code (PAW, 480 eV, dipole correction), r²SCAN+rVV10 first relaxed up to 6 Å on each side of the interface, and the same atoms of each slab alone, for up to three pairs of endings. The values are those of the pair with the highest work of separation less the cost of its two cuts, which is the potential's less what the bare slabs gain in DFT. Band edges are those of the unstrained bulk crystals in HSE06, plus any spin–orbit shift, lined up by the atoms' potentials in each slab's middle, and followed to the interface along any field there. The spin–orbit shifts of HfO₂ are from r²SCAN in VASP.", "check_against_measurements": {"summary": "The barriers were compared with published measurements on 249 pairs, whatever face was measured and with a pair's two barriers related by its measured gap, and were 0.45 eV off for electrons and 0.53 for holes (root mean square), with the largest misses on wide gaps. Their differences between two substrates under one metal beat predicting none, though for electrons only narrowly without the gaps of over 5 eV, but those between two metals on one substrate didn't: they were 0.44 eV off against 0.38, though 70% of those measured at 0.2 eV or more had the right sign. The works were compared with those of 62 pairs, mostly from liquid drops on ceramics or glass and then raised by 28% (the median by which the solid metals' calculated surface energies exceed their liquids' measured surface tensions), and were 0.76 J/m² too high on average, most of all on nitrides, SiC and diamond, and their differences were worse than predicting none (1.04 against 0.54 J/m²). The dipole is unchecked. Where two metals' barriers were calculated to differ by 0.65 eV or more, the measured difference was typically a third of that, so a ranking of metals is the calculation's, and may not hold in real contacts. The 25 electron barriers that were calculated at 0.6 eV or less, with 1.5 eV or more for holes, were 0.5 eV too low on average. About a fifth of the library was added after this comparison: most of its magnets, ordered alloys and semimetals, every crystal of over 24 atoms, and those with Pr, Nd or a noble gas. Eleven electron barriers with those metals, seven of them Cr's, were then 0.77 eV off, or 0.43 without Cr on BN, which was 2.2 eV too low. Three more were stopped unfinished.", "properties": {"electron barrier": {"bar": "missed, with an error in a change of substrate of 0.63 eV, against a bar of 0.40 and 1.31 for predicting no change", "least_change_taken_as_resolved": "0.65 eV"}, "hole barrier": {"bar": "missed, with an error in a change of substrate of 0.80 eV, against a bar of 0.40 and 1.71 for predicting no change", "least_change_taken_as_resolved": "0.8 eV"}}, "failed": {"a barrier's change between two metals on one substrate": "an error of 0.44 eV, against a bar of 0.40 and 0.38 for predicting no change", "work of separation": "an error in a change of 1.04 J/m², against a bar of 0.45 and 0.54 for predicting no change"}}, "known_limit": "Against measurements of liquid metals on crystals with a gap, this method's works of separation did worse than predicting no change. They are those of ideal, clean faces, and can be many times the measured ones, above all on diamond, SiC and nitrides. Our DFT code often warns that a k-mesh, which is shifted off Γ, lacks the crystal's symmetry. For 107 bulk crystals with that warning, the HSE06 gaps were within 0.1 eV of VASP's. Its effect on the slabs is untested.", "warnings": ["Nothing tests how far the two crystals would react in time, or whether this interface could be grown. Other faces, endings or oxygen contents can give very different values."], "caution": "Some of these results are doubtful; see the notes after them.", "substrate": {"formula": "HfO2", "space_group": "Fm-3m", "lattice_lengths_A": [5.038, 5.038, 5.038], "face": "(111)", "cells_in_the_ending": 1, "outer_planes_before_relaxing": "O, Hf at 0.7 Å, O at 1.5 Å, O at 2.9 Å", "on_the_relaxed_bare_face": "each element's outermost atom lies at a depth of 0.0 Å for O and 0.8 Å for Hf", "hse06_gap_eV": 5.43, "r2scan_rvv10_gap_without_spin_orbit_coupling_eV": 4.28, "spin_orbit_coupling_included": true, "bare_ionisation_energy_eV": 7.83, "bare_electron_affinity_eV": 2.4}, "film": {"formula": "Ti3B4", "space_group": "Immm", "lattice_lengths_A": [3.033, 3.254, 13.715], "face": "(001)", "cells_in_the_ending": 1, "outer_planes_before_relaxing": "Ti, B at 0.7 Å, B at 1.7 Å, Ti at 2.5 Å", "on_the_relaxed_bare_face": "each element's outermost atom lies at a depth of 0.0 Å for Ti and 0.7 Å for B", "note": "The lattice lengths are the unstrained crystal's, and the bare levels the strained film's.", "bare_work_function_eV": 3.98}, "fit": "8 cells of Ti₃B₄(001) on 7 of HfO₂(111), with [100] along [1-21], in 76.9 Å² and 259 atoms; the film is strained by +1.7% and −4.2% in the plane and +1.2% along its normal", "values": {"electron_barrier_eV": 0.96, "hole_barrier_eV": 4.47, "work_of_separation_J_per_m2": 2.07, "shortest_distance_across_A": 2.02, "interface_dipole_eV": 0.62}, "standard_errors": {}, "definitions": {"electron_barrier_eV": "The substrate's conduction edge less the Fermi level.", "hole_barrier_eV": "The Fermi level less the substrate's valence edge.", "work_of_separation_J_per_m2": "The energy to part the interface into two relaxed slabs, with the film still strained.", "shortest_distance_across_A": "The shortest distance between an atom of the substrate and one of the film.", "interface_dipole_eV": "How far joining raises the film's levels against the substrate's, from where a common vacuum level puts them."}, "search": ["the learned potential PET-MAD, with D3's dispersion, relaxed 32 placings, and has a work of separation of 2.82 J/m² for this one", "HfO₂ ends, before relaxing and in one cell of its face, in O, Hf at 0.7 Å, O at 1.5 Å, O at 2.9 Å", "Ti₃B₄ ends, before relaxing and in one cell of its face, in Ti, B at 0.7 Å, B at 1.7 Å, Ti at 2.5 Å"], "other_endings": [], "bonding": "shortest distance across 2.02 Å (Ti–O, the film's atom first); contacts within 1.17 times their covalent radii and 0.7 Å of both atoms' shortest: Ti–O 13.0 per nm² at 2.02–2.32 Å", "structure": {"cell_A": [[0.0, 6.17, 0.0], [-12.468, -3.085, 0.0], [0.0, 0.0, 46.08]], "symbols": "O Hf O O Hf O O Hf O O Hf O O Hf O O Hf O O Hf O O Hf O O Hf O O Hf O O Hf O O Hf O O Hf O O Hf O O Hf O O Hf O O Hf O O Hf O O Hf O O Hf O O Hf O O Hf O O Hf O O Hf O O Hf O O Hf O O Hf O O Hf O O Hf O O Hf O O Hf O O Hf O O Hf O O Hf O O Hf O O Hf O O Hf O O Hf O O Hf O O Hf O O Hf O O Hf O O Hf O O Hf O O Hf O O Hf O O Hf O O Hf O O Hf O Ti B B Ti B B Ti Ti B B Ti B B Ti Ti B B Ti B B Ti Ti B B Ti B B Ti Ti B B Ti B B Ti Ti B B Ti B B Ti Ti B B Ti B B Ti Ti B B Ti B B Ti Ti B B Ti B B Ti Ti B B Ti B B Ti Ti B B Ti B B Ti Ti B B Ti B B Ti Ti B B Ti B B Ti Ti B B Ti B B Ti Ti B B Ti B B Ti Ti B B Ti B B Ti", "substrate_atoms": 147, "positions_from_the_learned_potential_A": [[-10.69, 2.06, 6.53], [-10.69, -0.01, 7.33], [-8.9, 1.03, 8.06], [-10.69, -0.0, 9.46], [-8.91, 1.03, 10.2], [-10.69, 2.06, 10.93], [-8.91, 1.03, 12.4], [-10.69, 2.06, 13.13], [-10.69, 0.0, 13.85], [-10.69, 2.06, 15.31], [-10.69, -0.0, 16.03], [-8.91, 1.03, 16.76], [-10.69, -0.0, 18.22], [-8.91, 1.03, 18.94], [-10.69, 2.06, 19.67], [-8.92, 1.04, 21.21], [-10.7, 2.05, 21.76], [-10.81, -0.03, 22.69], [-10.51, 1.83, 24.48], [-10.89, -0.2, 24.82], [-8.33, 1.33, 25.94], [-7.12, 2.06, 6.53], [-7.13, -0.01, 7.33], [-5.34, 1.03, 8.06], [-7.12, -0.0, 9.46], [-5.35, 1.03, 10.2], [-7.12, 2.06, 10.93], [-5.34, 1.03, 12.4], [-7.12, 2.06, 13.13], [-7.12, 0.0, 13.85], [-7.12, 2.06, 15.31], [-7.12, 0.0, 16.03], [-5.34, 1.03, 16.76], [-7.12, 0.0, 18.22], [-5.34, 1.03, 18.94], [-7.12, 2.06, 19.67], [-5.34, 1.1, 21.18], [-7.13, 2.07, 21.8], [-7.11, -0.04, 22.55], [-7.06, 2.05, 23.94], [-7.13, 0.06, 24.69], [-5.34, 1.27, 25.78], [-8.9, -1.03, 6.53], [-8.91, 3.08, 7.33], [-7.12, 4.11, 8.06], [-8.91, 3.08, 9.46], [-7.13, 4.11, 10.2], [-8.91, -1.03, 10.93], [-7.12, 4.11, 12.4], [-8.91, -1.03, 13.13], [-8.91, 3.09, 13.85], [-8.91, -1.03, 15.31], [-8.91, 3.09, 16.03], [-7.12, 4.11, 16.76], [-8.91, 3.09, 18.22], [-7.12, 4.11, 18.94], [-8.91, -1.03, 19.67], [-7.19, 4.08, 21.17], [-8.92, -1.03, 21.85], [-9.02, 3.12, 22.73], [-8.89, -0.85, 24.16], [-8.8, 3.08, 24.8], [-7.04, 4.11, 25.57], [-3.56, 2.06, 6.53], [-3.57, -0.01, 7.33], [-1.78, 1.03, 8.06], [-3.56, -0.0, 9.46], [-1.79, 1.03, 10.2], [-3.56, 2.06, 10.93], [-1.78, 1.03, 12.4], [-3.56, 2.06, 13.13], [-3.56, 0.0, 13.85], [-3.56, 2.06, 15.31], [-3.56, 0.0, 16.03], [-1.78, 1.03, 16.76], [-3.56, 0.0, 18.22], [-1.78, 1.03, 18.94], [-3.56, 2.06, 19.67], [-1.75, 1.04, 21.23], [-3.56, 2.08, 21.8], [-3.57, -0.05, 22.54], [-3.62, 2.04, 23.94], [-3.55, 0.06, 24.69], [-2.32, 1.34, 25.93], [-5.34, -1.03, 6.53], [-5.35, 3.08, 7.33], [-3.56, 4.11, 8.06], [-5.34, 3.08, 9.46], [-3.57, 4.11, 10.2], [-5.34, -1.03, 10.93], [-3.56, 4.11, 12.4], [-5.34, -1.03, 13.13], [-5.34, 3.09, 13.85], [-5.34, -1.03, 15.31], [-5.34, 3.09, 16.03], [-3.56, 4.11, 16.76], [-5.34, 3.09, 18.22], [-3.56, 4.11, 18.94], [-5.34, -1.03, 19.67], [-3.5, 4.08, 21.15], [-5.34, -1.0, 21.82], [-5.34, 3.2, 22.61], [-5.34, -0.88, 24.11], [-5.34, 3.13, 24.69], [-3.64, 4.09, 25.57], [-12.47, -1.03, 6.53], [-0.0, 6.16, 7.33], [-10.69, -2.06, 8.06], [-12.47, 3.08, 9.46], [-10.69, -2.06, 10.2], [-0.0, 2.06, 10.93], [-10.69, -2.06, 12.4], [0.0, 2.06, 13.13], [-0.0, 0.0, 13.85], [0.0, 2.06, 15.31], [-0.0, 0.0, 16.03], [-10.69, -2.06, 16.76], [-0.0, 0.0, 18.22], [-10.69, -2.06, 18.94], [0.0, 2.06, 19.67], [-10.69, -2.06, 21.14], [-12.45, -1.03, 21.79], [-12.33, 2.99, 22.69], [-0.17, 1.83, 24.33], [-12.27, 2.88, 24.85], [-10.53, -2.12, 25.58], [-1.78, 5.14, 6.53], [-1.78, 3.08, 7.33], [-12.47, 1.03, 8.06], [-1.78, 3.08, 9.46], [-0.01, 4.11, 10.2], [-1.78, 5.14, 10.93], [-0.0, 4.11, 12.4], [-1.78, 5.14, 13.13], [-1.78, 3.09, 13.85], [-1.78, 5.14, 15.31], [-1.78, 3.09, 16.03], [-0.0, 4.11, 16.76], [-1.78, 3.09, 18.22], [0.0, 4.11, 18.94], [-1.78, 5.14, 19.67], [-12.47, 1.01, 21.12], [-1.77, 5.14, 21.85], [-1.7, 3.15, 22.71], [-1.79, 5.32, 24.17], [-1.89, 3.08, 24.78], [-0.17, 4.01, 25.58], [-11.58, -0.25, 39.55], [-10.02, -1.8, 38.82], [-0.67, 5.92, 37.9], [-11.58, -1.8, 37.02], [-0.67, 5.92, 36.13], [-0.67, 1.29, 35.21], [-11.58, 2.83, 34.45], [-10.02, -1.8, 32.68], [-11.58, -0.26, 31.91], [-11.58, -1.8, 30.99], [-0.66, 2.83, 30.11], [-11.6, -1.81, 29.19], [-11.56, 2.82, 28.32], [-0.83, 1.23, 27.49], [-8.46, -0.25, 39.55], [-6.9, 4.37, 38.82], [-10.02, 2.83, 37.9], [-8.46, -1.8, 37.02], [-10.02, 2.83, 36.13], [-10.02, -1.8, 35.21], [-8.46, 2.83, 34.45], [-6.9, 4.37, 32.68], [-8.46, -0.25, 31.92], [-8.46, -1.8, 31.01], [-10.02, -0.25, 30.11], [-8.46, -1.79, 29.24], [-8.45, 2.87, 28.37], [-10.06, -1.77, 27.54], [-5.34, -0.25, 39.55], [-3.78, 4.37, 38.82], [-6.9, 2.83, 37.9], [-5.34, 4.37, 37.02], [-6.9, 2.83, 36.13], [-6.9, 4.37, 35.21], [-5.34, 2.83, 34.45], [-3.78, 4.37, 32.68], [-5.34, -0.25, 31.92], [-5.34, 4.38, 31.01], [-6.89, -0.25, 30.13], [-5.34, 4.38, 29.24], [-5.34, 2.86, 28.35], [-6.91, 4.39, 27.54], [-2.23, -0.25, 39.55], [-0.67, 4.37, 38.82], [-3.78, 2.83, 37.9], [-2.22, 4.37, 37.02], [-3.78, 2.83, 36.13], [-3.78, 4.37, 35.21], [-2.23, 2.83, 34.45], [-0.67, 4.37, 32.68], [-2.22, -0.25, 31.92], [-2.22, 4.37, 31.01], [-3.79, -0.25, 30.13], [-2.22, 4.38, 29.25], [-2.23, 2.87, 28.37], [-3.76, 4.39, 27.54], [-11.58, 2.83, 39.55], [-10.02, 1.29, 38.82], [-0.67, 2.83, 37.9], [-11.58, 1.29, 37.02], [-0.67, 2.83, 36.13], [-0.67, 4.37, 35.21], [-11.58, -0.26, 34.45], [-10.02, 1.29, 32.68], [-11.57, 2.83, 31.91], [-11.57, 1.29, 30.99], [-0.66, 5.92, 30.11], [-11.55, 1.28, 29.19], [-11.58, -0.27, 28.32], [-0.62, 4.4, 27.55], [-8.46, 2.83, 39.55], [-6.9, 1.29, 38.82], [-10.02, -0.25, 37.9], [-8.46, 1.29, 37.02], [-10.02, -0.25, 36.13], [-10.02, 1.29, 35.21], [-8.46, -0.26, 34.45], [-6.9, 1.29, 32.68], [-8.46, 2.83, 31.92], [-8.46, 1.29, 31.0], [-10.02, 2.83, 30.11], [-8.44, 1.29, 29.22], [-8.44, -0.27, 28.38], [-9.86, 1.24, 27.49], [-5.34, 2.83, 39.55], [-3.78, 1.29, 38.82], [-6.9, -0.25, 37.9], [-5.34, 1.29, 37.02], [-6.9, -0.25, 36.13], [-6.9, 1.29, 35.21], [-5.34, -0.26, 34.45], [-3.78, 1.29, 32.68], [-5.34, 2.83, 31.92], [-5.34, 1.29, 31.01], [-6.9, 2.83, 30.12], [-5.34, 1.29, 29.22], [-5.34, -0.26, 28.37], [-6.87, 1.29, 27.49], [-2.23, 2.83, 39.55], [-0.67, 1.29, 38.82], [-3.78, -0.25, 37.9], [-2.22, 1.29, 37.02], [-3.78, -0.25, 36.13], [-3.78, 1.29, 35.21], [-2.23, -0.26, 34.45], [-0.67, 1.29, 32.68], [-2.22, 2.83, 31.92], [-2.22, 1.29, 31.01], [-3.79, 2.83, 30.12], [-2.24, 1.29, 29.22], [-2.24, -0.27, 28.39], [-3.81, 1.29, 27.49]], "relaxed_positions_A": [[-10.69, 2.06, 6.53], [-10.69, -0.01, 7.33], [-8.9, 1.03, 8.06], [-10.69, -0.0, 9.46], [-8.91, 1.03, 10.2], [-10.69, 2.06, 10.93], [-8.91, 1.03, 12.4], [-10.69, 2.06, 13.13], [-10.69, 0.0, 13.85], [-10.69, 2.06, 15.31], [-10.69, 0.0, 16.03], [-8.91, 1.03, 16.76], [-10.69, 0.0, 18.22], [-8.91, 1.03, 18.94], [-10.69, 2.06, 19.67], [-8.92, 1.07, 21.18], [-10.7, 2.03, 21.85], [-10.77, -0.06, 22.61], [-10.54, 1.87, 24.22], [-10.89, -0.14, 24.85], [-8.36, 1.36, 25.89], [-7.12, 2.06, 6.53], [-7.13, -0.01, 7.33], [-5.34, 1.03, 8.06], [-7.12, -0.0, 9.46], [-5.35, 1.03, 10.2], [-7.12, 2.06, 10.93], [-5.34, 1.03, 12.4], [-7.12, 2.06, 13.13], [-7.12, 0.0, 13.85], [-7.12, 2.06, 15.31], [-7.12, 0.0, 16.03], [-5.34, 1.03, 16.76], [-7.12, 0.0, 18.22], [-5.34, 1.03, 18.94], [-7.12, 2.06, 19.67], [-5.34, 1.12, 21.16], [-7.13, 2.09, 21.82], [-7.11, -0.07, 22.49], [-7.06, 2.0, 23.91], [-7.13, 0.05, 24.74], [-5.35, 1.29, 25.74], [-8.9, -1.03, 6.53], [-8.91, 3.08, 7.33], [-7.12, 4.11, 8.06], [-8.91, 3.08, 9.46], [-7.13, 4.11, 10.2], [-8.91, -1.03, 10.93], [-7.12, 4.11, 12.4], [-8.91, -1.03, 13.13], [-8.91, 3.09, 13.85], [-8.91, -1.03, 15.31], [-8.91, 3.09, 16.03], [-7.12, 4.11, 16.76], [-8.91, 3.09, 18.22], [-7.12, 4.11, 18.94], [-8.91, -1.03, 19.67], [-7.18, 4.06, 21.1], [-8.92, -1.02, 21.91], [-8.96, 3.17, 22.71], [-8.89, -0.78, 24.12], [-8.79, 3.06, 24.83], [-7.05, 4.07, 25.52], [-3.56, 2.06, 6.53], [-3.57, -0.01, 7.33], [-1.78, 1.03, 8.06], [-3.56, -0.0, 9.46], [-1.79, 1.03, 10.2], [-3.56, 2.06, 10.93], [-1.78, 1.03, 12.4], [-3.56, 2.06, 13.13], [-3.56, 0.0, 13.85], [-3.56, 2.06, 15.31], [-3.56, 0.0, 16.03], [-1.78, 1.03, 16.76], [-3.56, 0.0, 18.22], [-1.78, 1.03, 18.94], [-3.56, 2.06, 19.67], [-1.76, 1.08, 21.19], [-3.56, 2.08, 21.83], [-3.57, -0.07, 22.49], [-3.63, 1.99, 23.91], [-3.55, 0.04, 24.75], [-2.32, 1.36, 25.89], [-5.34, -1.03, 6.53], [-5.35, 3.08, 7.33], [-3.56, 4.11, 8.06], [-5.34, 3.08, 9.46], [-3.57, 4.11, 10.2], [-5.34, -1.03, 10.93], [-3.56, 4.11, 12.4], [-5.34, -1.03, 13.13], [-5.34, 3.09, 13.85], [-5.34, -1.03, 15.31], [-5.34, 3.09, 16.03], [-3.56, 4.11, 16.76], [-5.34, 3.09, 18.22], [-3.56, 4.11, 18.94], [-5.34, -1.03, 19.67], [-3.51, 4.06, 21.1], [-5.34, -0.99, 21.86], [-5.34, 3.23, 22.61], [-5.34, -0.85, 24.09], [-5.34, 3.09, 24.72], [-3.63, 4.07, 25.52], [-12.47, -1.03, 6.53], [-0.0, 6.16, 7.33], [-10.69, -2.06, 8.06], [-12.47, 3.08, 9.46], [-10.69, -2.06, 10.2], [-0.0, 2.06, 10.93], [-10.69, -2.06, 12.4], [0.0, 2.06, 13.13], [0.0, 0.0, 13.85], [0.0, 2.06, 15.31], [0.0, 0.0, 16.03], [-10.69, -2.06, 16.76], [0.0, 0.0, 18.22], [-10.69, -2.06, 18.94], [0.0, 2.06, 19.67], [-10.69, -2.08, 21.11], [-12.46, -1.05, 21.86], [-12.38, 3.01, 22.61], [-0.14, 1.87, 24.19], [-12.27, 2.95, 24.85], [-10.51, -2.1, 25.49], [-1.78, 5.14, 6.53], [-1.78, 3.08, 7.33], [-12.47, 1.03, 8.06], [-1.78, 3.08, 9.46], [-0.01, 4.11, 10.2], [-1.78, 5.14, 10.93], [0.0, 4.11, 12.4], [-1.78, 5.14, 13.13], [-1.78, 3.09, 13.85], [-1.78, 5.14, 15.31], [-1.78, 3.09, 16.03], [0.0, 4.11, 16.76], [-1.78, 3.09, 18.22], [0.0, 4.11, 18.94], [-1.78, 5.14, 19.67], [-12.47, 1.0, 21.11], [-1.77, 5.15, 21.91], [-1.74, 3.18, 22.71], [-1.79, 5.39, 24.12], [-1.9, 3.06, 24.83], [-0.17, 4.07, 25.49], [-11.58, -0.25, 39.51], [-10.02, -1.8, 38.77], [-0.67, 5.92, 37.86], [-11.58, -1.8, 36.98], [-0.67, 5.92, 36.08], [-0.67, 1.29, 35.17], [-11.58, 2.83, 34.4], [-10.02, -1.8, 32.64], [-11.58, -0.26, 31.87], [-11.58, -1.81, 30.95], [-0.66, 2.83, 30.06], [-11.6, -1.82, 29.16], [-11.56, 2.8, 28.29], [-0.81, 1.2, 27.48], [-8.46, -0.25, 39.51], [-6.9, 4.37, 38.77], [-10.02, 2.83, 37.86], [-8.46, -1.8, 36.98], [-10.02, 2.83, 36.08], [-10.02, -1.8, 35.17], [-8.46, 2.83, 34.4], [-6.9, 4.37, 32.64], [-8.46, -0.25, 31.87], [-8.46, -1.8, 30.96], [-10.03, -0.27, 30.06], [-8.47, -1.8, 29.2], [-8.47, 2.87, 28.31], [-10.08, -1.77, 27.5], [-5.34, -0.25, 39.51], [-3.79, 4.37, 38.77], [-6.9, 2.83, 37.86], [-5.34, 4.37, 36.98], [-6.9, 2.83, 36.08], [-6.9, 4.37, 35.17], [-5.34, 2.83, 34.4], [-3.78, 4.37, 32.64], [-5.34, -0.25, 31.87], [-5.34, 4.38, 30.96], [-6.9, -0.25, 30.08], [-5.34, 4.38, 29.18], [-5.34, 2.87, 28.29], [-6.93, 4.41, 27.51], [-2.23, -0.25, 39.51], [-0.67, 4.37, 38.77], [-3.78, 2.83, 37.86], [-2.23, 4.37, 36.98], [-3.78, 2.83, 36.08], [-3.78, 4.37, 35.17], [-2.23, 2.83, 34.4], [-0.67, 4.37, 32.64], [-2.22, -0.25, 31.87], [-2.23, 4.37, 30.96], [-3.79, -0.25, 30.08], [-2.22, 4.37, 29.2], [-2.22, 2.87, 28.31], [-3.76, 4.41, 27.5], [-11.58, 2.83, 39.51], [-10.02, 1.29, 38.77], [-0.67, 2.83, 37.86], [-11.58, 1.29, 36.98], [-0.67, 2.83, 36.08], [-0.67, 4.37, 35.17], [-11.58, -0.25, 34.4], [-10.02, 1.29, 32.64], [-11.58, 2.83, 31.87], [-11.58, 1.28, 30.95], [-0.66, 5.9, 30.06], [-11.55, 1.27, 29.16], [-11.6, -0.29, 28.29], [-0.61, 4.4, 27.5], [-8.46, 2.83, 39.51], [-6.9, 1.29, 38.77], [-10.02, -0.25, 37.86], [-8.46, 1.29, 36.98], [-10.02, -0.25, 36.08], [-10.02, 1.29, 35.17], [-8.46, -0.25, 34.4], [-6.9, 1.29, 32.64], [-8.46, 2.83, 31.87], [-8.46, 1.29, 30.96], [-10.02, 2.84, 30.06], [-8.45, 1.3, 29.18], [-8.44, -0.28, 28.34], [-9.87, 1.2, 27.48], [-5.34, 2.83, 39.51], [-3.79, 1.29, 38.77], [-6.9, -0.25, 37.86], [-5.34, 1.29, 36.98], [-6.9, -0.25, 36.08], [-6.9, 1.29, 35.17], [-5.34, -0.25, 34.4], [-3.78, 1.29, 32.64], [-5.34, 2.83, 31.87], [-5.34, 1.3, 30.95], [-6.9, 2.84, 30.06], [-5.34, 1.3, 29.18], [-5.34, -0.26, 28.32], [-6.88, 1.27, 27.47], [-2.23, 2.83, 39.51], [-0.67, 1.29, 38.77], [-3.78, -0.25, 37.86], [-2.23, 1.29, 36.98], [-3.78, -0.25, 36.08], [-3.78, 1.29, 35.17], [-2.23, -0.25, 34.4], [-0.67, 1.29, 32.64], [-2.23, 2.83, 31.87], [-2.22, 1.29, 30.96], [-3.78, 2.84, 30.06], [-2.24, 1.3, 29.18], [-2.24, -0.28, 28.34], [-3.8, 1.27, 27.47]], "largest_force_eV_per_A": 0.052}, "notes_on_the_results": {"warnings": [""]}, "run_times": ["structure search with the learned potential PET-MAD and D3 (259 atoms): 766 s on 16 vCPUs (AMD EPYC).", "r²SCAN+rVV10 potentials and edges of a bulk crystal in our DFT code (3 atoms): 7 s on 16 vCPUs (Intel Xeon).", "HSE06 band edges of a bulk crystal in our DFT code (3 atoms): 8 s on 16 vCPUs (Intel Xeon).", "r²SCAN+rVV10 relaxation of a slab in our DFT code, 3 runs (259 atoms): 4,049 to 7,410 s each on 16 vCPUs (AMD EPYC, Intel Xeon).", "r²SCAN+rVV10 single point of a slab in our DFT code (259 atoms): 2,615 s on 60 vCPUs (AMD EPYC).", "r²SCAN+rVV10 relaxation of a slab in our DFT code (147 atoms): 173 s on 16 vCPUs (Intel Xeon).", "r²SCAN+rVV10 single point of a slab in our DFT code, 2 runs (112 to 147 atoms): 225 to 434 s each on 16 vCPUs (AMD EPYC, Intel Xeon).", "r²SCAN+rVV10 relaxation of a slab in our DFT code (112 atoms): 452 s on 16 vCPUs (Intel Xeon).", "r²SCAN+rVV10 single point of a slab in our DFT code, 2 runs (259 atoms): 395 to 544 s each on 60 vCPUs (AMD EPYC).", "r²SCAN+rVV10 single point of a slab in our DFT code (147 atoms): 307 s on 32 vCPUs (Intel Xeon).", "r²SCAN+rVV10 single point of a slab in our DFT code (112 atoms): 174 s on 16 vCPUs (Intel Xeon).", "potentials and band edges of a bulk crystal in our DFT code, in r²SCAN+rVV10 (3 atoms): 4 s on 16 vCPUs (AMD EPYC).", "r²SCAN+rVV10 relaxation of a slab in our DFT code (259 atoms): 770 s on 32 vCPUs (AMD EPYC).", "HSE06 band edges of HfO₂, at listed points and over the zone, in our DFT code (3 atoms): 7 s on 16 vCPUs (Intel Xeon)."]}